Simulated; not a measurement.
{"series": "Whole layers on Ir(100)", "what_changes": "the metal", "about": "These values are gathered from the members' own records, and the series may have further members that aren't given here. A pair of members is compared in the methods that have both. The methods disagree on it if two put it in opposite orders, each by more than any stated margin, and it's otherwise too close to tell if one is within that margin. Signs are counted likewise. A percentage is null where the mean size is within the margin. Agreement between methods doesn't show that they're right.", "quantities": [{"quantity": "layer 1's energy per atom over the bulk metal, in eV", "methods_and_checks": ["Slab DFT in our DFT code, on pseudomorphic layers in the face's smallest cell, whose stacking r²SCAN+rVV10 chose and each method relaxed (VASP's values are single points). A negative first layer wets. This method missed our own mark against measurements. In r²SCAN+rVV10 the first layer's sign gave the observed growth in 29 of 35 pairs, and wrongly said 'wets' in 1 and 'does not wet' in 5, while guessing that metals alone are wetted gets 29. Most of the latter misses are cobalt's. Real growth needn't be in equilibrium, and no nitride or carbide was among those pairs. On twelve of their own faces, metals' layers, which should be zero, were within 0.04 eV of it (about 1% of their cohesive energies). The smallest cell can hold a layer that isn't stable. "], "members": [{"member": "Ag", "r²SCAN+rVV10": -0.54, "PBEsol": -0.53, "rev-vdW-DF2": -0.5, "RPBE": -0.45}, {"member": "Al", "r²SCAN+rVV10": -1.49, "PBEsol": -1.39, "rev-vdW-DF2": -1.38, "RPBE": -1.23}, {"member": "Au", "r²SCAN+rVV10": -0.53, "PBEsol": -0.54, "rev-vdW-DF2": -0.51, "RPBE": -0.48}, {"member": "Co", "r²SCAN+rVV10": -0.29, "PBEsol": -0.04, "rev-vdW-DF2": -0.06, "RPBE": -0.1}, {"member": "Cu", "r²SCAN+rVV10": -0.56, "PBEsol": -0.53, "rev-vdW-DF2": -0.53, "RPBE": -0.52}, {"member": "Fe", "r²SCAN+rVV10": -0.33, "PBEsol": -0.12, "rev-vdW-DF2": -0.14, "RPBE": -0.2}, {"member": "Mo", "r²SCAN+rVV10": -0.05, "PBEsol": -0.04, "rev-vdW-DF2": -0.01, "RPBE": 0.04}, {"member": "Nb", "note": "Its own record lists doubts.", "r²SCAN+rVV10": -0.64, "PBEsol": -0.57, "rev-vdW-DF2": -0.53, "RPBE": -0.45}, {"member": "Ni", "note": "Its own record lists doubts.", "r²SCAN+rVV10": -0.31, "PBEsol": -0.33, "rev-vdW-DF2": -0.33, "RPBE": -0.33}, {"member": "Os", "r²SCAN+rVV10": 0.58, "PBEsol": 0.56, "rev-vdW-DF2": 0.55, "RPBE": 0.57}, {"member": "Pd", "note": "Its own record lists doubts.", "r²SCAN+rVV10": -0.55, "PBEsol": -0.56, "rev-vdW-DF2": -0.54, "RPBE": -0.53}, {"member": "Pt", "note": "Its own record lists doubts.", "r²SCAN+rVV10": -0.54, "PBEsol": -0.53, "rev-vdW-DF2": -0.5, "RPBE": -0.5}, {"member": "Re", "r²SCAN+rVV10": 0.34, "PBEsol": 0.35, "rev-vdW-DF2": 0.35, "RPBE": 0.4}, {"member": "Rh", "r²SCAN+rVV10": -0.31, "PBEsol": -0.29, "rev-vdW-DF2": -0.28, "RPBE": -0.3}, {"member": "Ru", "r²SCAN+rVV10": 0.16, "PBEsol": 0.18, "rev-vdW-DF2": 0.19, "RPBE": 0.17}, {"member": "Ta", "r²SCAN+rVV10": -0.46, "PBEsol": -0.41, "rev-vdW-DF2": -0.39, "RPBE": -0.3}, {"member": "Ti", "r²SCAN+rVV10": -1.28, "PBEsol": -1.1, "rev-vdW-DF2": -1.07, "RPBE": -0.96}, {"member": "V", "note": "Its own record lists doubts.", "r²SCAN+rVV10": -0.72, "PBEsol": -0.43, "rev-vdW-DF2": -0.41, "RPBE": -0.39}, {"member": "W", "r²SCAN+rVV10": 0.27, "PBEsol": 0.24, "rev-vdW-DF2": 0.25, "RPBE": 0.33}, {"member": "Zn", "r²SCAN+rVV10": -1.18, "PBEsol": -1.1, "rev-vdW-DF2": -1.08, "RPBE": -0.99}], "agreement": {"margin": 0.04, "PBEsol against r²SCAN+rVV10": {"on_each_member's_sign": {"agree": 18, "disagree": 0, "too_close_to_tell": 2}, "on_each_pair's_order": {"agree": 160, "disagree": 6, "too_close_to_tell": 24}, "mean_difference": 0.0625, "mean_absolute_difference_as_percent_of_the_mean_size": 12.8, "mean_absolute_difference_in_changes_between_members_as_percent_of_their_mean_size": 17.0}, "rev-vdW-DF2 against r²SCAN+rVV10": {"on_each_member's_sign": {"agree": 19, "disagree": 0, "too_close_to_tell": 1}, "on_each_pair's_order": {"agree": 161, "disagree": 6, "too_close_to_tell": 23}, "mean_difference": 0.0755, "mean_absolute_difference_as_percent_of_the_mean_size": 14.8, "mean_absolute_difference_in_changes_between_members_as_percent_of_their_mean_size": 17.0}, "RPBE against r²SCAN+rVV10": {"on_each_member's_sign": {"agree": 19, "disagree": 0, "too_close_to_tell": 1}, "on_each_pair's_order": {"agree": 160, "disagree": 9, "too_close_to_tell": 21}, "mean_difference": 0.111, "mean_absolute_difference_as_percent_of_the_mean_size": 20.4, "mean_absolute_difference_in_changes_between_members_as_percent_of_their_mean_size": 20.4}}}, {"quantity": "layer 2's energy per atom over the bulk metal, in eV", "methods_and_checks": ["Slab DFT in our DFT code, on pseudomorphic layers in the face's smallest cell, whose stacking r²SCAN+rVV10 chose and each method relaxed (VASP's values are single points). A negative first layer wets. This method missed our own mark against measurements. In r²SCAN+rVV10 the first layer's sign gave the observed growth in 29 of 35 pairs, and wrongly said 'wets' in 1 and 'does not wet' in 5, while guessing that metals alone are wetted gets 29. Most of the latter misses are cobalt's. Real growth needn't be in equilibrium, and no nitride or carbide was among those pairs. On twelve of their own faces, metals' layers, which should be zero, were within 0.04 eV of it (about 1% of their cohesive energies). The smallest cell can hold a layer that isn't stable. "], "members": [{"member": "Ag", "r²SCAN+rVV10": -0.02, "PBEsol": 0.0, "rev-vdW-DF2": 0.0, "RPBE": 0.03}, {"member": "Al", "r²SCAN+rVV10": -0.22, "PBEsol": -0.2, "rev-vdW-DF2": -0.23, "RPBE": -0.21}, {"member": "Au", "r²SCAN+rVV10": -0.01, "PBEsol": 0.01, "rev-vdW-DF2": 0.0, "RPBE": 0.02}, {"member": "Co", "r²SCAN+rVV10": 0.09, "PBEsol": 0.11, "rev-vdW-DF2": 0.08, "RPBE": 0.06}, {"member": "Cu", "r²SCAN+rVV10": 0.06, "PBEsol": 0.07, "rev-vdW-DF2": 0.04, "RPBE": 0.04}, {"member": "Fe", "r²SCAN+rVV10": 0.0, "PBEsol": 0.06, "rev-vdW-DF2": 0.04, "RPBE": 0.03}, {"member": "Mo", "r²SCAN+rVV10": 0.06, "PBEsol": 0.05, "rev-vdW-DF2": 0.04, "RPBE": 0.04}, {"member": "Nb", "note": "Its own record lists doubts.", "r²SCAN+rVV10": -0.14, "PBEsol": -0.11, "rev-vdW-DF2": -0.13, "RPBE": -0.12}, {"member": "Ni", "note": "Its own record lists doubts.", "r²SCAN+rVV10": 0.19, "PBEsol": 0.24, "rev-vdW-DF2": 0.2, "RPBE": 0.18}, {"member": "Os", "r²SCAN+rVV10": 0.02, "PBEsol": 0.01, "rev-vdW-DF2": 0.01, "RPBE": 0.01}, {"member": "Pd", "note": "Its own record lists doubts.", "r²SCAN+rVV10": -0.03, "PBEsol": -0.02, "rev-vdW-DF2": -0.03, "RPBE": -0.02}, {"member": "Pt", "note": "Its own record lists doubts.", "r²SCAN+rVV10": 0.03, "PBEsol": 0.04, "rev-vdW-DF2": 0.03, "RPBE": 0.03}, {"member": "Re", "r²SCAN+rVV10": -0.03, "PBEsol": -0.02, "rev-vdW-DF2": -0.03, "RPBE": -0.03}, {"member": "Rh", "r²SCAN+rVV10": 0.06, "PBEsol": 0.07, "rev-vdW-DF2": 0.06, "RPBE": 0.06}, {"member": "Ru", "r²SCAN+rVV10": 0.03, "PBEsol": 0.03, "rev-vdW-DF2": 0.02, "RPBE": 0.02}, {"member": "Ta", "r²SCAN+rVV10": -0.14, "PBEsol": -0.13, "rev-vdW-DF2": -0.15, "RPBE": -0.12}, {"member": "Ti", "r²SCAN+rVV10": 0.02, "PBEsol": -0.04, "rev-vdW-DF2": -0.06, "RPBE": 0.0}, {"member": "V", "note": "Its own record lists doubts.", "r²SCAN+rVV10": -0.03, "PBEsol": -0.06, "rev-vdW-DF2": -0.08, "RPBE": -0.06}, {"member": "W", "r²SCAN+rVV10": 0.08, "PBEsol": 0.06, "rev-vdW-DF2": 0.05, "RPBE": 0.06}, {"member": "Zn", "r²SCAN+rVV10": 0.05, "PBEsol": 0.05, "rev-vdW-DF2": 0.01, "RPBE": 0.01}], "agreement": {"margin": 0.04, "PBEsol against r²SCAN+rVV10": {"on_each_member's_sign": {"agree": 10, "disagree": 0, "too_close_to_tell": 10}, "on_each_pair's_order": {"agree": 111, "disagree": 0, "too_close_to_tell": 79}, "mean_difference": 0.0075, "mean_absolute_difference_as_percent_of_the_mean_size": 31.3, "mean_absolute_difference_in_changes_between_members_as_percent_of_their_mean_size": 29.0}, "rev-vdW-DF2 against r²SCAN+rVV10": {"on_each_member's_sign": {"agree": 7, "disagree": 0, "too_close_to_tell": 13}, "on_each_pair's_order": {"agree": 103, "disagree": 0, "too_close_to_tell": 87}, "mean_difference": -0.01, "mean_absolute_difference_as_percent_of_the_mean_size": 29.0, "mean_absolute_difference_in_changes_between_members_as_percent_of_their_mean_size": 28.8}, "RPBE against r²SCAN+rVV10": {"on_each_member's_sign": {"agree": 7, "disagree": 0, "too_close_to_tell": 13}, "on_each_pair's_order": {"agree": 96, "disagree": 0, "too_close_to_tell": 94}, "mean_difference": -0.002, "mean_absolute_difference_as_percent_of_the_mean_size": 29.0, "mean_absolute_difference_in_changes_between_members_as_percent_of_their_mean_size": 27.5}}}, {"quantity": "the first layer buried under the substrate's top one, over lying on it, in eV per atom", "methods_and_checks": ["Slab DFT in our DFT code, on pseudomorphic layers in the face's smallest cell, whose stacking r²SCAN+rVV10 chose and each method relaxed (VASP's values are single points). A negative first layer wets. This method missed our own mark against measurements. In r²SCAN+rVV10 the first layer's sign gave the observed growth in 29 of 35 pairs, and wrongly said 'wets' in 1 and 'does not wet' in 5, while guessing that metals alone are wetted gets 29. Most of the latter misses are cobalt's. Real growth needn't be in equilibrium, and no nitride or carbide was among those pairs. On twelve of their own faces, metals' layers, which should be zero, were within 0.04 eV of it (about 1% of their cohesive energies). The smallest cell can hold a layer that isn't stable. "], "members": [{"member": "Ag", "r²SCAN+rVV10": 1.64, "PBEsol": 1.68, "rev-vdW-DF2": 1.59, "RPBE": 1.57}, {"member": "Al", "r²SCAN+rVV10": -0.13, "PBEsol": -0.08, "rev-vdW-DF2": -0.13, "RPBE": -0.27}, {"member": "Au", "r²SCAN+rVV10": 1.64, "PBEsol": 1.64, "rev-vdW-DF2": 1.58, "RPBE": 1.58}, {"member": "Co", "r²SCAN+rVV10": 0.37, "PBEsol": 0.19, "rev-vdW-DF2": 0.18, "RPBE": 0.22}, {"member": "Cu", "r²SCAN+rVV10": 1.11, "PBEsol": 1.14, "rev-vdW-DF2": 1.1, "RPBE": 1.07}, {"member": "Fe", "r²SCAN+rVV10": 0.09, "PBEsol": -0.06, "rev-vdW-DF2": -0.05, "RPBE": -0.02}, {"member": "Mo", "r²SCAN+rVV10": -0.82, "PBEsol": -0.82, "rev-vdW-DF2": -0.86, "RPBE": -0.89}, {"member": "Nb", "note": "Its own record lists doubts.", "r²SCAN+rVV10": -0.73, "PBEsol": -0.69, "rev-vdW-DF2": -0.78, "RPBE": -0.82}, {"member": "Ni", "note": "Its own record lists doubts.", "r²SCAN+rVV10": 0.5, "PBEsol": 0.53, "rev-vdW-DF2": 0.5, "RPBE": 0.5}, {"member": "Os", "r²SCAN+rVV10": -0.66, "PBEsol": -0.64, "rev-vdW-DF2": -0.63, "RPBE": -0.65}, {"member": "Pd", "note": "Its own record lists doubts.", "r²SCAN+rVV10": 1.03, "PBEsol": 0.99, "rev-vdW-DF2": 0.95, "RPBE": 0.98}, {"member": "Pt", "note": "Its own record lists doubts.", "r²SCAN+rVV10": 0.85, "PBEsol": 0.82, "rev-vdW-DF2": 0.79, "RPBE": 0.81}, {"member": "Re", "r²SCAN+rVV10": -1.0, "PBEsol": -0.99, "rev-vdW-DF2": -0.98, "RPBE": -1.02}, {"member": "Rh", "r²SCAN+rVV10": 0.32, "PBEsol": 0.3, "rev-vdW-DF2": 0.28, "RPBE": 0.31}, {"member": "Ru", "r²SCAN+rVV10": -0.31, "PBEsol": -0.33, "rev-vdW-DF2": -0.33, "RPBE": -0.32}, {"member": "Ta", "r²SCAN+rVV10": -0.99, "PBEsol": -0.92, "rev-vdW-DF2": -0.99, "RPBE": -1.04}, {"member": "Ti", "r²SCAN+rVV10": -0.81, "PBEsol": -0.82, "rev-vdW-DF2": -0.92, "RPBE": -0.94}, {"member": "V", "note": "Its own record lists doubts.", "r²SCAN+rVV10": -0.85, "PBEsol": -1.0, "rev-vdW-DF2": -1.05, "RPBE": -1.06}, {"member": "W", "r²SCAN+rVV10": -1.1, "PBEsol": -1.06, "rev-vdW-DF2": -1.09, "RPBE": -1.14}, {"member": "Zn", "r²SCAN+rVV10": 1.06, "PBEsol": 1.11, "rev-vdW-DF2": 1.05, "RPBE": 0.96}], "agreement": {"margin": 0.04, "PBEsol against r²SCAN+rVV10": {"on_each_member's_sign": {"agree": 19, "disagree": 1}, "on_each_pair's_order": {"agree": 179, "disagree": 2, "too_close_to_tell": 9}, "mean_difference": -0.011, "mean_absolute_difference_as_percent_of_the_mean_size": 6.1, "mean_absolute_difference_in_changes_between_members_as_percent_of_their_mean_size": 6.9}, "rev-vdW-DF2 against r²SCAN+rVV10": {"on_each_member's_sign": {"agree": 19, "disagree": 1}, "on_each_pair's_order": {"agree": 180, "disagree": 3, "too_close_to_tell": 7}, "mean_difference": -0.05, "mean_absolute_difference_as_percent_of_the_mean_size": 7.0, "mean_absolute_difference_in_changes_between_members_as_percent_of_their_mean_size": 6.7}, "RPBE against r²SCAN+rVV10": {"on_each_member's_sign": {"agree": 19, "disagree": 0, "too_close_to_tell": 1}, "on_each_pair's_order": {"agree": 181, "disagree": 1, "too_close_to_tell": 8}, "mean_difference": -0.069, "mean_absolute_difference_as_percent_of_the_mean_size": 8.7, "mean_absolute_difference_in_changes_between_members_as_percent_of_their_mean_size": 6.0}}}]}